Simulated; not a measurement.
{"material": "Pmc2₁ ScAlN₂(110) [wurtzite (10-10)] on R-3m KErS₂(10-14)", "family": "junctions of semiconductors and insulators", "design": {"substrate": "KErS2", "film": "ScAlN2", "fit": 1}, "method": "One abrupt interface between two stoichiometric slabs in vacuum, at 0 K, with the film strained to the substrate. Indices are on the axes of each space group's standard setting. Each crystal was relaxed beforehand in r²SCAN+rVV10 in VASP. The learned potential PET-MAD ranked its faces and endings, and with D3 chose the arrangement, and but for magnetic metals and some other magnets set the film's thinning and inner displacements and each slab's far face, which DFT holds as they are. r²SCAN+rVV10 in our DFT code (PAW, 480 eV, dipole correction) relaxed up to 6 Å on each side of the interface, and the same atoms of each slab alone, for up to three pairs of endings. The values are those of the pair with the highest work of separation less the cost of its two cuts, which is the potential's less what the bare slabs gain in DFT. Band edges are those of the unstrained bulk crystals in HSE06, plus any spin–orbit shift from r²SCAN in VASP, lined up by the atoms' potentials in each slab's middle, and followed to the interface along any field there.", "check_against_measurements": {"summary": "The valence offsets were compared with published measurements on 103 pairs, whatever face was measured, and the conduction offsets on 40, many of them derived from measured gaps. They were 0.91 and 0.93 eV off (root mean square). Half of the valence offsets were within 0.38 eV, but 19 missed by over 1 eV, and the worst by 3.9 eV. Sorted afterwards, those with a face that is said to be made neutral by a partly filled plane, or with a warning of a field, did no better than predicting no change, and those with a gap of over 6 eV were about 1.2 eV off. The work and the dipole are unchecked. About a fifth of the library was added after this comparison: most of its magnets, ordered alloys and semimetals, every crystal of over 24 atoms, and those with Pr, Nd or a noble gas.", "properties": {"valence offset": {"bar": "missed, with a mean error in a change of 0.92 eV, against a bar of 0.35 and 1.76 for predicting no change", "least_change_taken_as_resolved": "0.95 eV"}, "conduction offset": {"bar": "missed, with a mean error in a change of 0.70 eV, against a bar of 0.35 and 1.42 for predicting no change", "least_change_taken_as_resolved": "0.95 eV"}}}, "known_limit": "Where our DFT code holds a lanthanide's 4f shell in the core, it uses pslibrary's PAW files with an added f projector. That projector was set by agreement with VASP, so a repeat in VASP isn't wholly independent.", "warnings": ["The 4f electrons of Er are held in the core, as for a trivalent atom, by pslibrary's PAW files with an added f projector that was set by agreement with VASP.", "ScAlN₂ is a small ordered cell, which stands for a crystal whose mixed atoms are usually disordered. Its gap and band edges may differ from a random one's by a few tenths of an eV.", "Nothing tests how far the two crystals would react in time, or whether this interface could be grown. Other faces, endings or oxygen contents can give very different values."], "substrate": {"formula": "KErS2", "space_group": "R-3m", "lattice_lengths_A": [3.98, 3.98, 21.797], "face": "(10-14)", "cells_in_the_ending": 1, "outer_planes_before_relaxing": "KErS, S at 0.4 Å, KErS at 3.0 Å", "on_the_relaxed_bare_face": "each element's outermost atom lies at a depth of 0.0 Å for K, 0.0 Å for S and 0.4 Å for Er", "hse06_gap_eV": 3.2, "r2scan_rvv10_gap_without_spin_orbit_coupling_eV": 2.67, "spin_orbit_coupling_included": true, "bare_ionisation_energy_eV": 5.35, "bare_electron_affinity_eV": 2.15}, "film": {"formula": "ScAlN2", "space_group": "Pmc2_1", "lattice_lengths_A": [3.322, 5.916, 4.934], "face": "(110)", "cells_in_the_ending": 1, "outer_planes_before_relaxing": "ScAlN₂, ScAlN₂ at 1.0 Å, ScAlN₂ at 3.0 Å", "on_the_relaxed_bare_face": "each element's outermost atom lies at a depth of 0.0 Å for Sc, 0.1 Å for N and 0.4 Å for Al", "note": "The lattice lengths are the unstrained crystal's, and the bare levels the strained film's.", "hse06_gap_eV": 4.21, "r2scan_rvv10_gap_without_spin_orbit_coupling_eV": 3.37, "spin_orbit_coupling_included": false, "bare_ionisation_energy_eV": 5.21, "bare_electron_affinity_eV": 1.0}, "fit": "3 cells of ScAlN₂(110) on 3 of KErS₂(10-14), with [1-11] along [20-2-1], in 102.6 Å² and 252 atoms; the film is strained by +3.0% and −0.8% in the plane and −1.7% along its normal", "values": {"valence_offset_eV": 0.03, "conduction_offset_eV": 1.05, "work_of_separation_J_per_m2": 0.97, "shortest_distance_across_A": 2.23, "interface_dipole_eV": -0.1, "alignment": "between types I and II, as the two valence edges are nearly level"}, "standard_errors": {}, "definitions": {"valence_offset_eV": "The film's valence edge less the substrate's.", "conduction_offset_eV": "The film's conduction edge less the substrate's.", "work_of_separation_J_per_m2": "The energy to part the interface into two relaxed slabs, with the film still strained.", "shortest_distance_across_A": "The shortest distance between an atom of the substrate and one of the film.", "interface_dipole_eV": "How far joining raises the film's levels against the substrate's, from where a common vacuum level puts them."}, "search": ["the learned potential PET-MAD, with D3's dispersion, relaxed 32 placings, and has a work of separation of 1.03 J/m² for this one", "KErS₂ ends, before relaxing and in one cell of its face, in KErS, S at 0.4 Å, KErS at 3.0 Å", "ScAlN₂ ends, before relaxing and in one cell of its face, in ScAlN₂, ScAlN₂ at 1.0 Å, ScAlN₂ at 3.0 Å", "ScAlN₂'s indices are on its ordered cell's axes, and its (110) is the (10-10) face of its parent wurtzite", "the potential has no spin, and was given Y in place of Er"], "other_endings": [], "bonding": "shortest distance across 2.23 Å (N–Er, the film's atom first); contacts within 1.17 times their covalent radii and 0.7 Å of both atoms' shortest: N–Er 1.9 per nm² at 2.23–2.30 Å, Al–S 1.0 per nm² at 2.47 Å, Sc–S 2.9 per nm² at 2.58–3.17 Å, N–K 1.9 per nm² at 2.83–3.09 Å, Sc–K 1.0 per nm² at 3.21 Å, Al–K 1.9 per nm² at 3.23–3.40 Å", "structure": {"cell_A": [[0.0, 8.597, 0.0], [-11.939, 0.0, 0.0], [0.0, 0.0, 51.84]], "symbols": "S K Er S S K Er S S K Er S S K Er S S K Er S S K Er S S K Er S S K Er S S K Er S S K Er S S K Er S S K Er S S K Er S S K Er S S K Er S S K Er S S K Er S S K Er S S K Er S S K Er S S K Er S N Sc Al N N Al Sc N N Sc Al N N Al Sc N N Sc Al N N Al Sc N N Sc Al N N Al Sc N N Sc Al N N Al Sc N N Sc Al N N Al Sc N N Sc Al N N Al Sc N N Sc Al N N Al Sc N N Sc Al N N Al Sc N N Sc Al N N Al Sc N N Sc Al N N Al Sc N N Sc Al N N Al Sc N N Sc Al N N Al Sc N N Sc Al N N Al Sc N N Sc Al N N Al Sc N N Sc Al N N Al Sc N N Sc Al N N Al Sc N N Sc Al N N Al Sc N N Sc Al N N Al Sc N N Sc Al N N Al Sc N N Sc Al N N Al Sc N", "substrate_atoms": 84, "positions_from_the_learned_potential_A": [[-5.97, 8.5, 6.76], [-7.95, 6.03, 6.77], [-7.96, 1.64, 7.16], [-5.97, 3.56, 7.12], [-7.96, 1.76, 9.81], [-5.97, 7.91, 9.88], [-5.97, 3.68, 9.87], [-7.96, 5.53, 10.05], [-5.97, 3.67, 12.66], [-7.96, 1.23, 12.84], [-7.96, 5.53, 12.84], [-5.97, 7.38, 13.03], [-7.96, 5.51, 15.57], [-5.97, 3.07, 15.75], [-5.97, 7.37, 15.75], [-7.96, 0.63, 15.94], [-5.97, 7.36, 18.48], [-7.96, 4.91, 18.67], [-7.96, 0.61, 18.67], [-5.97, 2.47, 18.85], [-7.91, 0.6, 21.45], [-6.01, 6.72, 21.69], [-5.93, 2.56, 21.65], [-7.99, 4.29, 21.81], [-5.77, 2.57, 24.49], [-7.73, 0.13, 24.46], [-8.18, 4.26, 24.7], [-6.22, 6.08, 24.94], [-1.99, 8.5, 6.76], [-3.97, 6.03, 6.77], [-3.98, 1.64, 7.16], [-1.99, 3.56, 7.12], [-3.98, 1.76, 9.81], [-1.99, 7.91, 9.88], [-1.99, 3.68, 9.87], [-3.98, 5.53, 10.05], [-1.99, 3.67, 12.66], [-3.98, 1.23, 12.84], [-3.98, 5.53, 12.84], [-1.99, 7.38, 13.03], [-3.98, 5.51, 15.57], [-1.99, 3.07, 15.75], [-1.99, 7.37, 15.75], [-3.98, 0.63, 15.94], [-1.99, 7.36, 18.48], [-3.98, 4.91, 18.67], [-3.98, 0.61, 18.67], [-1.99, 2.47, 18.85], [-4.01, 0.6, 21.46], [-1.98, 6.81, 21.54], [-2.05, 2.49, 21.61], [-3.97, 4.43, 21.84], [-1.98, 2.61, 24.31], [-3.98, 8.6, 24.55], [-3.78, 4.57, 24.84], [-1.78, 6.32, 24.58], [-9.95, 8.5, 6.76], [-11.93, 6.03, 6.77], [-11.94, 1.64, 7.16], [-9.95, 3.56, 7.12], [-11.94, 1.76, 9.81], [-9.95, 7.91, 9.88], [-9.95, 3.68, 9.87], [-0.0, 5.53, 10.05], [-9.95, 3.67, 12.66], [-11.94, 1.23, 12.84], [-11.94, 5.53, 12.84], [-9.95, 7.38, 13.03], [-11.94, 5.51, 15.57], [-9.95, 3.07, 15.75], [-9.95, 7.37, 15.75], [-11.94, 0.63, 15.94], [-9.95, 7.36, 18.48], [-11.94, 4.91, 18.67], [-11.94, 0.61, 18.67], [-9.95, 2.47, 18.85], [-0.02, 0.6, 21.44], [-9.93, 6.8, 21.63], [-9.93, 2.4, 21.59], [-11.91, 4.35, 21.61], [-10.08, 2.36, 24.43], [-0.1, 0.16, 24.82], [-11.88, 4.38, 24.18], [-10.01, 6.22, 24.69], [-1.64, 7.0, 44.9], [-0.06, 8.2, 45.08], [-2.23, 2.46, 44.68], [-3.7, 1.53, 45.04], [-10.53, 7.05, 44.21], [-9.02, 8.22, 44.17], [-3.08, 8.36, 44.21], [-0.86, 1.34, 44.12], [-0.75, 5.52, 42.21], [-10.99, 6.85, 42.18], [-1.17, 1.1, 42.19], [-2.76, 0.11, 42.19], [-1.61, 2.74, 41.38], [-0.12, 3.93, 41.31], [-2.1, 6.95, 41.33], [-11.85, 8.58, 41.29], [-3.79, 1.24, 39.4], [-2.05, 2.55, 39.38], [-0.2, 8.32, 39.39], [-1.79, 7.3, 39.33], [-0.63, 1.33, 38.52], [-11.1, 2.52, 38.46], [-1.14, 5.54, 38.47], [-10.88, 7.17, 38.45], [-2.84, 8.46, 36.55], [-1.09, 1.18, 36.54], [-11.19, 6.94, 36.54], [-0.83, 5.93, 36.49], [-11.62, 8.55, 35.68], [-10.15, 1.15, 35.62], [-4.17, 1.3, 35.62], [-1.97, 2.93, 35.6], [-1.88, 7.09, 33.71], [-0.14, 8.4, 33.69], [-2.27, 2.7, 33.69], [-3.86, 1.69, 33.64], [-10.66, 7.18, 32.83], [-9.19, 8.37, 32.77], [-3.21, 8.52, 32.77], [-1.01, 1.56, 32.75], [-0.85, 5.68, 30.87], [-11.03, 7.0, 30.8], [-1.32, 1.36, 30.86], [-2.9, 0.31, 30.78], [-1.72, 2.94, 29.89], [-0.25, 4.13, 29.9], [-2.17, 7.09, 30.08], [-0.04, 0.2, 30.08], [-3.99, 1.46, 28.05], [-2.24, 2.74, 27.86], [-0.29, 8.56, 28.19], [-1.83, 7.46, 28.09], [-0.78, 1.47, 27.22], [-11.36, 2.62, 27.44], [-1.28, 5.78, 27.07], [-10.86, 7.49, 27.55], [-5.62, 4.13, 44.9], [-4.04, 5.34, 45.08], [-6.21, 8.19, 44.68], [-7.68, 7.26, 45.04], [-2.57, 4.19, 44.21], [-1.06, 5.35, 44.17], [-7.06, 5.49, 44.21], [-4.84, 7.07, 44.12], [-4.73, 2.65, 42.21], [-3.03, 3.99, 42.18], [-5.15, 6.83, 42.19], [-6.74, 5.84, 42.19], [-5.59, 8.47, 41.38], [-4.1, 1.06, 41.31], [-6.08, 4.08, 41.33], [-3.89, 5.71, 41.29], [-7.77, 6.97, 39.4], [-6.03, 8.29, 39.38], [-4.18, 5.45, 39.39], [-5.77, 4.44, 39.33], [-4.61, 7.06, 38.52], [-3.14, 8.25, 38.46], [-5.12, 2.67, 38.47], [-2.92, 4.31, 38.45], [-6.81, 5.6, 36.55], [-5.07, 6.91, 36.54], [-3.23, 4.08, 36.54], [-4.81, 3.06, 36.49], [-3.66, 5.68, 35.68], [-2.19, 6.88, 35.62], [-8.15, 7.03, 35.62], [-5.95, 0.07, 35.6], [-5.86, 4.22, 33.71], [-4.12, 5.54, 33.69], [-6.25, 8.43, 33.69], [-7.84, 7.42, 33.64], [-2.7, 4.31, 32.83], [-1.23, 5.5, 32.77], [-7.19, 5.66, 32.77], [-4.99, 7.29, 32.75], [-4.88, 2.83, 30.88], [-3.13, 4.12, 30.84], [-5.27, 7.02, 30.87], [-6.84, 5.98, 30.79], [-5.7, 0.03, 30.02], [-4.28, 1.27, 29.99], [-6.2, 4.21, 29.96], [-3.97, 5.88, 29.98], [-7.87, 7.06, 28.02], [-6.16, 8.34, 28.05], [-4.24, 5.61, 28.06], [-5.75, 4.49, 27.96], [-4.64, 7.24, 27.25], [-3.34, 8.37, 27.72], [-5.53, 2.6, 27.07], [-2.99, 4.58, 27.03], [-9.6, 1.27, 44.9], [-8.02, 2.47, 45.08], [-10.19, 5.32, 44.68], [-11.66, 4.4, 45.04], [-6.55, 1.32, 44.21], [-5.04, 2.49, 44.17], [-11.04, 2.63, 44.21], [-8.81, 4.21, 44.12], [-8.71, 8.38, 42.21], [-7.01, 1.12, 42.18], [-9.13, 3.97, 42.19], [-10.72, 2.98, 42.19], [-9.57, 5.6, 41.38], [-8.08, 6.79, 41.31], [-10.06, 1.22, 41.33], [-7.87, 2.85, 41.29], [-11.75, 4.1, 39.4], [-10.01, 5.42, 39.38], [-8.16, 2.58, 39.39], [-9.75, 1.57, 39.33], [-8.59, 4.19, 38.52], [-7.12, 5.39, 38.46], [-9.1, 8.4, 38.47], [-6.9, 1.44, 38.45], [-10.79, 2.73, 36.55], [-9.05, 4.05, 36.54], [-7.21, 1.21, 36.54], [-8.79, 0.2, 36.49], [-7.64, 2.82, 35.68], [-6.17, 4.01, 35.62], [-0.19, 4.16, 35.62], [-9.93, 5.8, 35.6], [-9.84, 1.36, 33.71], [-8.1, 2.67, 33.69], [-10.23, 5.57, 33.69], [-11.82, 4.55, 33.64], [-6.68, 1.44, 32.83], [-5.21, 2.64, 32.77], [-11.17, 2.79, 32.77], [-8.97, 4.42, 32.75], [-8.87, 8.5, 30.84], [-7.14, 1.24, 30.83], [-9.26, 4.17, 30.85], [-10.87, 3.16, 30.78], [-9.67, 5.7, 29.89], [-8.22, 6.89, 29.93], [-10.2, 1.37, 30.03], [-8.0, 3.02, 29.96], [-11.84, 4.35, 27.91], [-9.97, 5.64, 27.81], [-8.3, 2.78, 28.05], [-9.88, 1.79, 28.03], [-8.43, 4.31, 26.95], [-7.05, 5.56, 27.19], [-9.2, 8.59, 27.26], [-7.15, 1.44, 27.36]], "relaxed_positions_A": [[-5.97, 8.5, 6.76], [-7.95, 6.03, 6.77], [-7.96, 1.64, 7.16], [-5.97, 3.56, 7.12], [-7.96, 1.76, 9.81], [-5.97, 7.91, 9.88], [-5.97, 3.68, 9.87], [-7.96, 5.53, 10.05], [-5.97, 3.67, 12.66], [-7.96, 1.23, 12.84], [-7.96, 5.53, 12.84], [-5.97, 7.38, 13.03], [-7.96, 5.51, 15.57], [-5.97, 3.07, 15.75], [-5.97, 7.37, 15.75], [-7.96, 0.63, 15.94], [-5.97, 7.36, 18.48], [-7.96, 4.91, 18.67], [-7.96, 0.61, 18.67], [-5.97, 2.47, 18.85], [-7.9, 0.62, 21.41], [-6.01, 6.71, 21.67], [-5.93, 2.57, 21.62], [-7.99, 4.26, 21.81], [-5.77, 2.59, 24.46], [-7.71, 0.14, 24.41], [-8.18, 4.25, 24.7], [-6.23, 6.05, 24.9], [-1.99, 8.5, 6.76], [-3.97, 6.03, 6.77], [-3.98, 1.64, 7.16], [-1.99, 3.56, 7.12], [-3.98, 1.76, 9.81], [-1.99, 7.91, 9.88], [-1.99, 3.68, 9.87], [-3.98, 5.53, 10.05], [-1.99, 3.67, 12.66], [-3.98, 1.23, 12.84], [-3.98, 5.53, 12.84], [-1.99, 7.38, 13.03], [-3.98, 5.51, 15.57], [-1.99, 3.07, 15.75], [-1.99, 7.37, 15.75], [-3.98, 0.63, 15.94], [-1.99, 7.36, 18.48], [-3.98, 4.91, 18.67], [-3.98, 0.61, 18.67], [-1.99, 2.47, 18.85], [-4.01, 0.62, 21.42], [-1.98, 6.8, 21.52], [-2.04, 2.48, 21.58], [-3.97, 4.4, 21.81], [-1.97, 2.62, 24.27], [-3.99, 8.57, 24.51], [-3.77, 4.55, 24.8], [-1.76, 6.27, 24.54], [-9.95, 8.5, 6.76], [-11.93, 6.03, 6.77], [-11.94, 1.64, 7.16], [-9.95, 3.56, 7.12], [-11.94, 1.76, 9.81], [-9.95, 7.91, 9.88], [-9.95, 3.68, 9.87], [-0.0, 5.53, 10.05], [-9.95, 3.67, 12.66], [-11.94, 1.23, 12.84], [-11.94, 5.53, 12.84], [-9.95, 7.38, 13.03], [-11.94, 5.51, 15.57], [-9.95, 3.07, 15.75], [-9.95, 7.37, 15.75], [-11.94, 0.63, 15.94], [-9.95, 7.36, 18.48], [-11.94, 4.91, 18.67], [-11.94, 0.61, 18.67], [-9.95, 2.47, 18.85], [-0.02, 0.62, 21.4], [-9.92, 6.8, 21.61], [-9.91, 2.4, 21.55], [-11.9, 4.31, 21.59], [-10.07, 2.37, 24.37], [-0.1, 0.16, 24.78], [-11.87, 4.36, 24.12], [-10.02, 6.18, 24.66], [-1.65, 6.99, 44.87], [-0.07, 8.19, 45.05], [-2.24, 2.45, 44.65], [-3.71, 1.52, 45.01], [-10.54, 7.05, 44.18], [-9.03, 8.21, 44.14], [-3.09, 8.35, 44.18], [-0.86, 1.33, 44.09], [-0.76, 5.51, 42.18], [-11.0, 6.84, 42.15], [-1.18, 1.09, 42.17], [-2.77, 0.1, 42.16], [-1.62, 2.73, 41.35], [-0.13, 3.92, 41.28], [-2.11, 6.94, 41.3], [-11.86, 8.57, 41.26], [-3.8, 1.23, 39.37], [-2.06, 2.55, 39.36], [-0.21, 8.31, 39.36], [-1.8, 7.29, 39.31], [-0.64, 1.32, 38.5], [-11.11, 2.51, 38.44], [-1.15, 5.53, 38.44], [-10.89, 7.16, 38.42], [-2.84, 8.45, 36.53], [-1.1, 1.17, 36.51], [-11.19, 6.93, 36.51], [-0.84, 5.92, 36.46], [-11.63, 8.54, 35.65], [-10.16, 1.14, 35.59], [-4.18, 1.29, 35.59], [-1.98, 2.92, 35.57], [-1.89, 7.08, 33.68], [-0.15, 8.39, 33.66], [-2.28, 2.69, 33.67], [-3.87, 1.68, 33.61], [-10.67, 7.17, 32.8], [-9.2, 8.36, 32.74], [-3.22, 8.51, 32.75], [-1.02, 1.55, 32.72], [-0.86, 5.67, 30.84], [-11.04, 6.98, 30.76], [-1.33, 1.34, 30.83], [-2.91, 0.29, 30.76], [-1.74, 2.92, 29.87], [-0.26, 4.11, 29.87], [-2.19, 7.07, 30.05], [-0.04, 0.19, 30.05], [-3.98, 1.47, 28.03], [-2.23, 2.73, 27.83], [-0.3, 8.53, 28.17], [-1.83, 7.43, 28.07], [-0.78, 1.44, 27.21], [-11.37, 2.6, 27.4], [-1.3, 5.75, 27.03], [-10.86, 7.47, 27.53], [-5.63, 4.12, 44.87], [-4.05, 5.33, 45.05], [-6.22, 8.18, 44.65], [-7.69, 7.25, 45.01], [-2.58, 4.18, 44.18], [-1.07, 5.34, 44.14], [-7.07, 5.48, 44.18], [-4.84, 7.06, 44.09], [-4.74, 2.64, 42.18], [-3.04, 3.98, 42.15], [-5.16, 6.82, 42.17], [-6.75, 5.83, 42.16], [-5.6, 8.46, 41.35], [-4.11, 1.05, 41.28], [-6.09, 4.07, 41.3], [-3.9, 5.7, 41.26], [-7.78, 6.96, 39.37], [-6.04, 8.28, 39.36], [-4.19, 5.44, 39.36], [-5.78, 4.43, 39.31], [-4.62, 7.05, 38.5], [-3.15, 8.24, 38.44], [-5.13, 2.66, 38.44], [-2.93, 4.3, 38.42], [-6.82, 5.59, 36.53], [-5.08, 6.9, 36.51], [-3.24, 4.07, 36.51], [-4.82, 3.05, 36.46], [-3.67, 5.67, 35.65], [-2.2, 6.87, 35.59], [-8.15, 7.02, 35.59], [-5.96, 0.06, 35.57], [-5.87, 4.21, 33.68], [-4.13, 5.53, 33.66], [-6.26, 8.42, 33.67], [-7.85, 7.41, 33.61], [-2.71, 4.3, 32.8], [-1.24, 5.5, 32.74], [-7.2, 5.65, 32.75], [-5.0, 7.28, 32.72], [-4.89, 2.82, 30.85], [-3.14, 4.1, 30.81], [-5.28, 7.0, 30.84], [-6.86, 5.97, 30.76], [-5.71, 0.01, 30.0], [-4.29, 1.25, 29.96], [-6.21, 4.2, 29.93], [-3.98, 5.87, 29.95], [-7.87, 7.06, 27.99], [-6.16, 8.34, 28.01], [-4.26, 5.6, 28.01], [-5.78, 4.49, 27.94], [-4.63, 7.25, 27.23], [-3.33, 8.37, 27.67], [-5.51, 2.61, 27.04], [-3.02, 4.57, 26.98], [-9.61, 1.26, 44.87], [-8.03, 2.46, 45.05], [-10.2, 5.31, 44.65], [-11.67, 4.39, 45.01], [-6.56, 1.31, 44.18], [-5.05, 2.48, 44.14], [-11.05, 2.62, 44.18], [-8.82, 4.2, 44.09], [-8.72, 8.37, 42.18], [-7.02, 1.11, 42.15], [-9.14, 3.96, 42.17], [-10.73, 2.97, 42.16], [-9.58, 5.59, 41.35], [-8.09, 6.78, 41.28], [-10.07, 1.21, 41.3], [-7.88, 2.84, 41.26], [-11.76, 4.1, 39.37], [-10.01, 5.41, 39.36], [-8.17, 2.58, 39.36], [-9.76, 1.56, 39.31], [-8.6, 4.18, 38.5], [-7.13, 5.38, 38.44], [-9.11, 8.39, 38.44], [-6.91, 1.43, 38.42], [-10.8, 2.72, 36.53], [-9.06, 4.04, 36.51], [-7.21, 1.2, 36.51], [-8.8, 0.19, 36.46], [-7.65, 2.81, 35.65], [-6.18, 4.0, 35.59], [-0.2, 4.15, 35.59], [-9.94, 5.79, 35.57], [-9.85, 1.35, 33.68], [-8.11, 2.66, 33.66], [-10.24, 5.56, 33.67], [-11.83, 4.54, 33.61], [-6.69, 1.43, 32.8], [-5.22, 2.63, 32.74], [-11.18, 2.78, 32.75], [-8.98, 4.42, 32.72], [-8.87, 8.49, 30.81], [-7.14, 1.24, 30.8], [-9.28, 4.15, 30.82], [-10.88, 3.14, 30.76], [-9.68, 5.69, 29.87], [-8.23, 6.88, 29.9], [-10.2, 1.36, 29.99], [-8.01, 3.02, 29.94], [-11.86, 4.33, 27.88], [-10.0, 5.61, 27.78], [-8.3, 2.77, 28.02], [-9.88, 1.78, 27.99], [-8.44, 4.3, 26.91], [-7.08, 5.55, 27.16], [-9.22, 8.55, 27.23], [-7.12, 1.46, 27.37]], "largest_force_eV_per_A": 0.023}, "run_times": ["structure search with the learned potential PET-MAD and D3 (252 atoms): 476 s on 16 vCPUs (Intel Xeon).", "r²SCAN+rVV10 potentials and edges of a bulk crystal in our DFT code, 2 runs (4 to 8 atoms): 4 s each on 16 vCPUs (AMD EPYC).", "HSE06 band edges of a bulk crystal in our DFT code (4 atoms): 20 s on 16 vCPUs (AMD EPYC).", "HSE06 band edges of a bulk crystal in our DFT code (8 atoms): 5 s on 16 vCPUs (AMD EPYC).", "r²SCAN+rVV10 relaxation of a slab in our DFT code, 3 runs (84 to 252 atoms): 85 to 839 s each on 16 vCPUs (Intel Xeon).", "r²SCAN+rVV10 single point of a slab in our DFT code, 3 runs (84 to 252 atoms): 63 to 580 s each on 16 vCPUs (Intel Xeon)."]}